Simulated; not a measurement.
{"series": "Reactions with Br in the gas: abstraction, at a precursor's H", "what_changes": "the precursor, which may be a fragment of one or the product of its earlier exchanges, and may never have been made", "about": "These values are gathered from the members' own records, and the series may have further members that aren't given here. A pair of members is compared in the methods that have both. The methods disagree on it if two put it in opposite orders, each by more than any stated margin, and it's otherwise too close to tell if one is within that margin. Signs are counted likewise. A percentage is null where the mean size is within the margin. Agreement between methods doesn't show that they're right.", "quantities": [{"quantity": "the reaction's enthalpy at 298 K, in kJ/mol", "methods_and_checks": ["Single points in def2-TZVPD in PySCF, on ωB97X-D3(BJ) structures (or in a few cases ωB97X-V's) that the learned potential OrbMol-v2 proposed, with harmonic thermal terms. Each is one reaction of free molecules in the gas, which was listed by rule, and the pair may react faster in another way. Against measurements on small molecules, ωB97M-V missed three of our five marks. Its reaction enthalpies are off by 7 kJ/mol on average (8%) in 27 cases with no transition metal, which passed, and by 20 (24%) in 14 with one, which missed. Its 16 rates of abstraction are off threefold on average, which passed. Its 12 other rates are off twentyfold, and their changes between like cases by 106%, which missed. The worst are its only two of transition metals: Ti(NMe2)4 with NH3 is ten million times too slow, for no known reason, and Fe(CO)4 with H2, which changes spin, 20,000 times too fast. Its 20 activation energies are off by 7 kJ/mol (42%), which missed. In that order CCSD(T), which lacks that Ti case, is off by 6%, 16%, elevenfold, eightfold and 21%. Four more cases have no calculated rate. Nearly all the rates are of silanes and germanes, and none is of Mo, W, Ru, Rh or Ir, nor of an exchange between centres, a silylation, an addition to an oxo or a transfer of O."], "members": [{"member": "AlH(CH3)2 + Br → Al(CH3)2 + HBr", "note": "Its own record has doubts.", "ωB97M-V": 5.3, "PW6B95-D3(BJ)": -11.5, "PBE0-D3(BJ)": -21.3, "r²SCAN-D4": -24.1}, {"member": "GeH4 + Br → GeH3 + HBr", "ωB97M-V": -3.5, "PW6B95-D3(BJ)": -6.7, "PBE0-D3(BJ)": -12.9, "r²SCAN-D4": -18.4}, {"member": "RhH(CO)4 + Br → Rh(CO)4 + HBr", "note": "Its own record has doubts.", "ωB97M-V": -70.1, "PW6B95-D3(BJ)": -88.8, "PBE0-D3(BJ)": -86.8, "r²SCAN-D4": -86.5}, {"member": "Si2H6 + Br → SiH3SiH2 + HBr", "ωB97M-V": 16.3, "PW6B95-D3(BJ)": 6.7, "PBE0-D3(BJ)": -3.0, "r²SCAN-D4": -9.9}, {"member": "SiH(CH3)3 + Br → Si(CH3)3 + HBr", "ωB97M-V": 41.6, "PW6B95-D3(BJ)": 27.3, "PBE0-D3(BJ)": 17.3, "r²SCAN-D4": 12.1}, {"member": "SiH(N(CH3)2)3 + Br → Si(N(CH3)2)3 + HBr", "ωB97M-V": 42.8, "PW6B95-D3(BJ)": 25.2, "PBE0-D3(BJ)": 17.1, "r²SCAN-D4": 7.8}, {"member": "SiH2(CH3)2 + Br → SiH(CH3)2 + HBr", "ωB97M-V": 37.3, "PW6B95-D3(BJ)": 24.5, "PBE0-D3(BJ)": 14.4, "r²SCAN-D4": 8.8}, {"member": "SiH2Cl2 + Br → SiHCl2 + HBr", "ωB97M-V": 27.7, "PW6B95-D3(BJ)": 13.7, "PBE0-D3(BJ)": 6.0, "r²SCAN-D4": -0.8}, {"member": "SiH2I2 + Br → SiHI2 + HBr", "note": "Its own record has doubts.", "ωB97M-V": 8.6, "PW6B95-D3(BJ)": -7.5, "PBE0-D3(BJ)": -13.3, "r²SCAN-D4": -20.5}, {"member": "SiH3CH3 + Br → SiH2CH3 + HBr", "ωB97M-V": 33.0, "PW6B95-D3(BJ)": 21.8, "PBE0-D3(BJ)": 11.4, "r²SCAN-D4": 5.4}, {"member": "SiH3N(CH3)2 + Br → SiH2N(CH3)2 + HBr", "ωB97M-V": 16.6, "PW6B95-D3(BJ)": 2.6, "PBE0-D3(BJ)": -5.4, "r²SCAN-D4": -12.3}, {"member": "SiH4 + Br → SiH3 + HBr", "ωB97M-V": 28.9, "PW6B95-D3(BJ)": 19.2, "PBE0-D3(BJ)": 8.6, "r²SCAN-D4": 2.1}, {"member": "SiHCl3 + Br → SiCl3 + HBr", "ωB97M-V": 30.1, "PW6B95-D3(BJ)": 14.4, "PBE0-D3(BJ)": 7.4, "r²SCAN-D4": -0.1}, {"member": "TaH3Cp2 + Br → TaH2Cp2 + HBr (Cp is cyclopentadienyl, C5H5)", "note": "Its own record has doubts.", "ωB97M-V": -99.1, "PW6B95-D3(BJ)": -98.5, "PBE0-D3(BJ)": -102.2, "r²SCAN-D4": -104.9}, {"member": "WH2Cp2 + Br → WHCp2 + HBr (Cp is cyclopentadienyl, C5H5)", "note": "Its own record has doubts.", "ωB97M-V": -55.4, "PW6B95-D3(BJ)": -56.3, "PBE0-D3(BJ)": -61.4, "r²SCAN-D4": -64.1}], "agreement": {"margin": 4.0, "all methods": {"on_each_member's_sign": {"agree": 7, "disagree": 4, "too_close_to_tell": 4}, "on_each_pair's_order": {"agree": 91, "disagree": 1, "too_close_to_tell": 13}}, "PW6B95-D3(BJ) against ωB97M-V": {"on_each_member's_sign": {"agree": 11, "disagree": 2, "too_close_to_tell": 2}, "on_each_pair's_order": {"agree": 91, "disagree": 1, "too_close_to_tell": 13}, "mean_difference": -11.6, "mean_absolute_difference_as_percent_of_the_mean_size": 33.9, "mean_absolute_difference_in_changes_between_members_as_percent_of_their_mean_size": 14.8}, "PBE0-D3(BJ) against ωB97M-V": {"on_each_member's_sign": {"agree": 10, "disagree": 3, "too_close_to_tell": 2}, "on_each_pair's_order": {"agree": 92, "disagree": 1, "too_close_to_tell": 12}, "mean_difference": -18.9, "mean_absolute_difference_as_percent_of_the_mean_size": 55.0, "mean_absolute_difference_in_changes_between_members_as_percent_of_their_mean_size": 16.5}, "r²SCAN-D4 against ωB97M-V": {"on_each_member's_sign": {"agree": 7, "disagree": 4, "too_close_to_tell": 4}, "on_each_pair's_order": {"agree": 91, "disagree": 1, "too_close_to_tell": 13}, "mean_difference": -24.4, "mean_absolute_difference_as_percent_of_the_mean_size": 70.8, "mean_absolute_difference_in_changes_between_members_as_percent_of_their_mean_size": 19.7}}}, {"quantity": "the enthalpy of the fastest path's highest saddle over the free reactants at 298 K, in kJ/mol", "methods_and_checks": ["Single points in def2-TZVPD in PySCF, on ωB97X-D3(BJ) structures (or in a few cases ωB97X-V's) that the learned potential OrbMol-v2 proposed, with harmonic thermal terms. Each is one reaction of free molecules in the gas, which was listed by rule, and the pair may react faster in another way. Against measurements on small molecules, ωB97M-V missed three of our five marks. Its reaction enthalpies are off by 7 kJ/mol on average (8%) in 27 cases with no transition metal, which passed, and by 20 (24%) in 14 with one, which missed. Its 16 rates of abstraction are off threefold on average, which passed. Its 12 other rates are off twentyfold, and their changes between like cases by 106%, which missed. The worst are its only two of transition metals: Ti(NMe2)4 with NH3 is ten million times too slow, for no known reason, and Fe(CO)4 with H2, which changes spin, 20,000 times too fast. Its 20 activation energies are off by 7 kJ/mol (42%), which missed. In that order CCSD(T), which lacks that Ti case, is off by 6%, 16%, elevenfold, eightfold and 21%. Four more cases have no calculated rate. Nearly all the rates are of silanes and germanes, and none is of Mo, W, Ru, Rh or Ir, nor of an exchange between centres, a silylation, an addition to an oxo or a transfer of O."], "members": [{"member": "RhH(CO)4 + Br → Rh(CO)4 + HBr", "note": "Its own record has doubts.", "ωB97M-V": -28.2, "PW6B95-D3(BJ)": -43.5, "PBE0-D3(BJ)": -44.5, "r²SCAN-D4": -49.6}, {"member": "SiH2Cl2 + Br → SiHCl2 + HBr", "ωB97M-V": 26.3, "PW6B95-D3(BJ)": 9.4, "PBE0-D3(BJ)": -0.8, "r²SCAN-D4": -6.5}, {"member": "SiH2I2 + Br → SiHI2 + HBr", "note": "Its own record has doubts.", "ωB97M-V": -0.4, "PW6B95-D3(BJ)": -24.0, "PBE0-D3(BJ)": -35.1, "r²SCAN-D4": -43.8}, {"member": "WH2Cp2 + Br → WHCp2 + HBr (Cp is cyclopentadienyl, C5H5)", "note": "Its own record has doubts.", "ωB97M-V": -80.5, "PW6B95-D3(BJ)": -87.3, "PBE0-D3(BJ)": -103.2, "r²SCAN-D4": -110.7}], "agreement": {"margin": 4.0, "all methods": {"on_each_member's_sign": {"agree": 2, "disagree": 1, "too_close_to_tell": 1}, "on_each_pair's_order": {"agree": 6, "disagree": 0}}, "PW6B95-D3(BJ) against ωB97M-V": {"on_each_member's_sign": {"agree": 3, "disagree": 0, "too_close_to_tell": 1}, "on_each_pair's_order": {"agree": 6, "disagree": 0}, "mean_difference": -15.6, "mean_absolute_difference_as_percent_of_the_mean_size": 46.2, "mean_absolute_difference_in_changes_between_members_as_percent_of_their_mean_size": 14.9}, "PBE0-D3(BJ) against ωB97M-V": {"on_each_member's_sign": {"agree": 2, "disagree": 0, "too_close_to_tell": 2}, "on_each_pair's_order": {"agree": 6, "disagree": 0}, "mean_difference": -25.2, "mean_absolute_difference_as_percent_of_the_mean_size": 74.4, "mean_absolute_difference_in_changes_between_members_as_percent_of_their_mean_size": 17.1}, "r²SCAN-D4 against ωB97M-V": {"on_each_member's_sign": {"agree": 2, "disagree": 1, "too_close_to_tell": 1}, "on_each_pair's_order": {"agree": 6, "disagree": 0}, "mean_difference": -31.9, "mean_absolute_difference_as_percent_of_the_mean_size": 94.4, "mean_absolute_difference_in_changes_between_members_as_percent_of_their_mean_size": 19.7}}}]}